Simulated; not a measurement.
{"formula": "AgInGeTe4", "space_group": "I-4", "property": "Seebeck coefficient against doping and temperature", "of": {"carriers": "electrons"}, "method": {"name": "Boltzmann equation at a constant relaxation time, on HSE06's bands with spin–orbit coupling, as our own script fitted them to its levels and r²SCAN's", "program": "The DFT code and BoltzTraP2 26.3.1", "known_error": "In our tests on 16 doped crystals with gaps under 1 eV in r²SCAN, it missed 66 measured coefficients by 20 μV/K in the median, and nine in ten by under 70."}, "notes": ["BoltzTraP2 interpolated the bands from 245 k-points that symmetry leaves distinct, and misses further points near the edges by about 1 meV.", "Each mass is that of one parabolic band with as many electrons and the same conductivity or Seebeck coefficient.", "The values without an axis are for grains of all orientations side by side.", "While one sign of carrier conducts, the coefficient depends on how the relaxation time changes with energy, and not on its length. The second set of values has scattering in proportion to the density of states, which in doped crystals missed measurements by more, nearly always falling short, and sometimes had the wrong sign.", "Doping only moves the Fermi level in the static crystal's bands, which is crude at 10²¹ per cm³. Phonon drag and polarons are left out, and whether the crystal can be so doped or so heated isn't calculated.", "The remaining notes are on the crystal's structure and ground state.", "r²SCAN+rVV10 puts Cu's and Ag's filled d levels too high, so such a compound's gap is typically 0.6 to 1.1 eV too narrow, and can close.", "With spin–orbit coupling a gap in r²SCAN+rVV10 is usually too narrow, so it needn't be nearer the real one than the gap without."], "caution": "Some of these results are doubtful; see the notes after them.", "values": {"net_doping_per_cm3": [1e+18, 1e+19, 1e+20, 1e+21], "seebeck_coefficient_microvolt_per_K": {"300 K": [-438, -250, -119, -49], "600 K": [-577, -382, -209, -86], "900 K": [-642, -459, -271, -115]}, "seebeck_coefficient_with_scattering_by_density_of_states_microvolt_per_K": {"300 K": [-362, -175, -44, 11], "600 K": [-468, -273, -103, 0], "900 K": [-524, -345, -160, -24]}, "seebeck_coefficient_by_axis_microvolt_per_K": {"a": {"300 K": [-442, -254, -124, -52], "600 K": [-586, -390, -216, -91], "900 K": [-650, -468, -280, -121]}, "c": {"300 K": [-434, -245, -112, -42], "600 K": [-565, -370, -197, -75], "900 K": [-629, -445, -257, -102]}}, "conductivity_over_relaxation_time_1e18_per_ohm_m_s": {"300 K": [0.049, 0.49, 4.8, 33], "600 K": [0.045, 0.44, 4.2, 29], "900 K": [0.037, 0.36, 3.4, 25]}, "conductivity_over_relaxation_time_by_axis_1e18_per_ohm_m_s": {"a": {"300 K": [0.042, 0.42, 4.3, 32], "600 K": [0.04, 0.4, 3.9, 29], "900 K": [0.034, 0.34, 3.3, 25]}, "c": {"300 K": [0.063, 0.62, 5.8, 34], "600 K": [0.053, 0.53, 4.9, 30], "900 K": [0.041, 0.4, 3.8, 25]}}, "undoped_seebeck_coefficient_microvolt_per_K": {"600 K": 93, "900 K": 104}, "undoped_seebeck_coefficient_with_scattering_by_density_of_states_microvolt_per_K": {"600 K": 258, "900 K": 225}, "undoped_seebeck_coefficient_by_axis_microvolt_per_K": {"a": {"600 K": 161, "900 K": 130}, "c": {"600 K": -29, "900 K": 56}}, "undoped_conductivity_over_relaxation_time_1e18_per_ohm_m_s": {"600 K": 8.9e-05, "900 K": 0.0067}, "undoped_conductivity_over_relaxation_time_by_axis_1e18_per_ohm_m_s": {"a": {"600 K": 8.6e-05, "900 K": 0.0065}, "c": {"600 K": 9.5e-05, "900 K": 0.007}}, "undoped_carriers_of_each_sign_per_cm3": {"600 K": 910000000000000.0, "900 K": 7.9e+16}, "fermi_level_above_the_conduction_band_bottom_eV": {"300 K": [-0.06, 0.0, 0.11, 0.29], "600 K": [-0.19, -0.07, 0.07, 0.27], "900 K": [-0.37, -0.19, 0.0, 0.24]}, "conductivity_mass_in_electron_masses": {"300 K": [0.57, 0.58, 0.59, 0.85], "600 K": [0.63, 0.64, 0.67, 0.96], "900 K": [0.78, 0.78, 0.82, 1.1]}, "seebeck_mass_in_electron_masses": {"300 K": [0.65, 0.68, 0.96, 1.6], "600 K": [0.96, 0.98, 1.1, 1.5], "900 K": [1.2, 1.2, 1.2, 1.4]}, "highest_power_factor_over_relaxation_time_1e10_W_per_m_K2_s": {"300 K": 8.3, "600 K": 24, "900 K": 37}, "doping_at_that_power_factor_per_cm3": {"300 K": 7e+20, "600 K": 5e+20, "900 K": 5e+20}, "seebeck_coefficient_at_that_power_factor_microvolt_per_K": {"300 K": -56, "600 K": -121, "900 K": -155}, "with_a_coefficient_of_at_least_100_microvolt_per_K": {"highest_power_factor_over_relaxation_time_1e10_W_per_m_K2_s": {"300 K": 7.5}, "doping_at_that_power_factor_per_cm3": {"300 K": 2e+20}, "seebeck_coefficient_at_that_power_factor_microvolt_per_K": {"300 K": -100}}, "gap_of_these_bands_eV": 1.1}, "structure": {"cell": {"a": 6.145, "c": 11.901}, "sites": [["Ag", "2a", 0, 0, 0], ["In", "2c", 0, 0.5, 0.25], ["Ge", "2b", 0, 0, 0.5], ["Te", "8g", 0.2054, 0.2677, 0.6329]], "relaxed_in": "r²SCAN+rVV10", "starting_structure": "a guess, made by putting other elements into another crystal's structure, and relaxing or resizing it with learned potentials"}, "ground_state": {"method": "r²SCAN+rVV10", "program": "dft", "energy_above_hull_meV_per_atom": 0, "magnetic_order": "none"}, "notes_on_the_results": {"notes": ["The bands are r²SCAN's, corrected by a fit to HSE06's own levels at 39 k-points. Near the edges the fit misses a point that is left out of it by about 7 meV, on average.", "The bands have a gap of 1.10 eV, against a gap of 0.72 eV in r²SCAN with spin–orbit coupling.", "Within 0.3 eV of their bottom, the conduction bands have minima at the zone-boundary point k = (0, 0, 1) (one valley), at Γ (one valley, 0.07 eV higher) and at the zone-boundary point k = (0.5, 0.5, 0) (2 valleys, 0.11 eV higher). Here k is in the reciprocal axes of the conventional cell. Valleys with a barrier of under 15 meV between them count as one.", "The undoped crystal's own electrons and holes change the coefficient by 10 μV/K or more up to 10¹⁸ per cm³ at 900 K, and the second set's often at heavier doping and lower temperature too. Those values hang on the gap, and on giving electrons and holes the same relaxation time.", "The undoped values hang on the gap, and the coefficient above all on the assumption that electrons and holes have the same relaxation time. At 600 and 900 K they hold only for a perfect crystal, since a real one's defects can outnumber so few carriers. At 600 K the coefficient can be tens of μV/K off, since the sums count no state over 18 kT from the Fermi level. At 300 K the gap is too wide for the sums to give them.", "The highest power factor is sought among the dopings of 10¹⁷ to 10²¹ per cm³ that give the coefficient the carriers' own sign, and leave the Fermi level within 0.5 eV of the gap. At 300 K its coefficient is under 100 μV/K in size, so the carriers' own conduction of heat would leave a poor thermoelectric."]}, "run_times": {"this_property": ["r²SCAN single point, 2 runs (7 atoms): 10 s (4×4×4 k-mesh) and 28 s (200 k-points) on 4 vCPUs (AMD EPYC).", "r²SCAN single point with band energies, 2 runs (7 atoms, 5×5×5 k-mesh): 14 s (bands at 6 k-points) and 27 s (bands at 87 k-points) on 4 vCPUs (AMD EPYC).", "r²SCAN+SOC single point with band energies, 5 runs (7 atoms, 75 k-points): from 12 s (bands at 11 k-points) to 40 s (bands at 111 k-points) on 16 vCPUs (AMD EPYC), summing to 1.9 min.", "r²SCAN+SOC single point with band energies (7 atoms, 75 k-points, bands at 5 k-points): 21 s on 4 vCPUs (AMD EPYC).", "Gaussian-process model of a hybrid's correction to the bands, 3 runs: 2 s each on 4 vCPUs (Intel Xeon), summing to 6 s.", "HSE06+SOC single point with band energies, 2 runs (7 atoms, 16 k-points, light settings): 1.7 min (bands at 15 k-points) and 1.9 min (bands at 19 k-points) on 16 vCPUs (AMD EPYC).", "BoltzTraP2, band interpolation and Boltzmann transport (7 atoms, 10 bands, 245 irreducible k-points): 15 s on 4 vCPUs (Intel Xeon).", "BoltzTraP2, band interpolation and search for valleys (7 atoms, 10 bands, 245 irreducible k-points): 11 s on 4 vCPUs (Intel Xeon).", "Together these used 97 vCPU-minutes."]}}